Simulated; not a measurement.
{"property": "how strain changes a point defect's energies", "host": "orthorhombic Si2N2O", "formula": "Si2N2O", "defect": "C on a site of N paired with a vacancy of O", "symbol": "C_N–v_O", "method": "Plane-wave PAW DFT, in a supercell of 160 sites with one k-point away from Γ, Gaussian smearing of 0.01 eV and no symmetry, at 0 K and without vibrations, dispersion or spin–orbit coupling. Each charge starts from its own lowest site, structure and spin, which a search of many sites, rebonded shapes and random moves had found in r²SCAN and HSE06, without strain and with an older build. HSE06 relaxed the atoms to 0.005 eV/Å without strain, and to 0.01 at each strain of the series. DD-r²SCAN and r²SCAN each moved the atoms again, without strain. Each method has its own lattice and elastic constants, and its cutoff's middle is 510 eV in HSE06, 570 eV in DD-r²SCAN and 570 eV in r²SCAN. DD-r²SCAN is a dielectric-dependent global hybrid on r²SCAN, whose 31.1% of exact exchange is the inverse of r²SCAN's optical permittivity. Each relaxed cell was searched for lower electronic states, with an open shell's net spin held. A strained one starts from the unstrained structure and magnetic order, so another form may come lower under strain. Dipoles come from the stress less the perfect supercell's, averaged over the defect's own symmetry. Charged formation energies have Kumagai and Oba's correction, with r²SCAN's static permittivity and its slope in the strain. Their dipoles take the band edge's own slope, in place of the program's estimated offset.", "known_error": "Against measurements, and as a share of their mean size, HSE06 missed the volumes of 12 dopants in Si, Ge, GaAs and diamond by 20% on average, the pressure shifts of 16 levels in Si, Ge, GaAs and InP by 19%, and the traceless dipoles of 6 defects in Si and diamond by 26%, with every clear sign right. Most of those levels' shifts are largely the band's own. No other host was checked, and so no oxide or nitride.", "definitions": "Strain and stress are positive in tension. The conventional cell's a lies along x and its b in the plane of x and y, and tensors are listed as xx, yy, zz, yz, xz and xy. The elastic dipole is minus the formation energy's slope in the strain, with the atoms' chemical potentials fixed. The relaxation volume is that energy's slope in the pressure, where 1 Å³ is 6.24 meV/GPa. It's the crystal's change of volume at a fixed number of sites. An atom's listed neighbours are only its nearest, and may leave out bonds that are over about a tenth longer. So these volumes and the series leave out the new site that a vacancy's atom may take elsewhere, which its formation volume and enthalpy would include. A charged defect's values depend on where its electrons go, and have the Fermi level tied to the valence band's top unless they name the conduction band. Where a strain splits either edge, dipoles and slopes take its mean, while the series takes the highest valence state and the lowest conduction one. Under biaxial strain the crystal is a film on the named plane with a free face, and under uniaxial stress a bar along the named direction with free sides, both by linear elasticity. The values hold only for the printed form and its copies under the host's symmetry. Any form on an unlike site or along an unlike bond wasn't strained, though it can lie close in energy and have slopes of the other sign.", "notes": ["By the search it can also take the charge -2 and +2, at which it wasn't strained.", "All the methods share a supercell and k-point that needn't have the host's symmetry. Where an unpaired electron has nearly equal orbitals to choose from, that can pick one or turn the dipole."], "host_crystal": {"space_group": "Cmc2_1", "a_b_c_Å": {"HSE06": [8.887, 5.506, 4.857], "DD-r²SCAN": [8.832, 5.474, 4.829], "r²SCAN": [8.885, 5.501, 4.856]}, "volume_per_atom_Å3": {"HSE06": 11.88, "DD-r²SCAN": 11.67, "r²SCAN": 11.87}, "bulk_modulus_GPa": {"HSE06": 143, "DD-r²SCAN": 147, "r²SCAN": 134}, "elastic_constants_in_HSE06_GPa": {"C11": 337, "C12": 91, "C13": 59, "C22": 260, "C23": 39, "C33": 337, "C44": 143, "C55": 64, "C66": 80}, "band_gap_eV": {"HSE06": 6.59, "DD-r²SCAN": 8.2, "r²SCAN": 5.63}, "gap_under_pressure_meV_per_GPa": {"HSE06": 57.8, "DD-r²SCAN": 63.2, "r²SCAN": 66.4}, "dipole_to_add_per_unit_charge_for_the_conduction_band_in_HSE06_eV": [11.1, 5.8, 9.1, 0.0, 0.0, 0.0]}, "states": [{"charge": 1, "net_spin_μB": 0, "structure_in_HSE06": {"point_group_within_0.1_Å": "1", "in_words": "One C has 3 Si at 1.67 to 1.77 Å, and lies on a site of N, which in the perfect crystal has 3 neighbours at a mean 1.72 Å. A site of O, which in the perfect crystal has 2 neighbours at a mean 1.62 Å, is empty, with 2 Si at 2.17 to 2.18 Å from its middle. The host's other largest moves are Si by 0.56 Å and Si by 0.54 Å.", "nearest_atoms_Å": ["C 1.27 0.47 -0.26", "Si 0.85 -0.92 0.56", "Si 1.63 0.30 -1.98", "Si 1.64 2.01 0.55", "Si -3.38 -0.90 0.55"]}, "Bader_charges_and_volumes_in_HSE06": "C -2.83 e and 23.1 Å³; the perfect host's N -2.39 e and 17.4 Å³; the perfect host's O -1.69 e and 17.7 Å³; the perfect host's Si +3.24 e and 3.0 Å³", "elastic_dipole_eV": {"HSE06": [0.4, 12.8, 10.1, -0.1, -0.5, 1.0], "DD-r²SCAN": [-0.6, 12.9, 10.6, 0.0, -0.5, 1.0], "r²SCAN": [-1.0, 11.8, 9.9, 0.0, -0.5, 1.0]}, "relaxation_volume_Å3": {"HSE06": 9.7, "DD-r²SCAN": 9.5, "r²SCAN": 9.4}, "relaxation_volume_with_the_Fermi_level_at_the_conduction_band_Å3": {"HSE06": 19.0, "DD-r²SCAN": 19.7, "r²SCAN": 20.1}, "slopes_of_the_formation_energy": {"meV_per_%_of_biaxial_strain": {"(0 0 1)": {"HSE06": -102, "DD-r²SCAN": -95, "r²SCAN": -84}}, "meV_per_%_of_strain_under_uniaxial_stress": {"[1 0 0]": {"HSE06": 52, "DD-r²SCAN": 62, "r²SCAN": 58}}}}, {"charge": 0, "net_spin_μB": 1, "structure_in_HSE06": {"point_group_within_0.04_Å": "1", "in_words": "One C has 3 Si at 1.82 to 1.84 Å, and lies 0.23 Å from a site of N, which in the perfect crystal has 3 neighbours at a mean 1.72 Å. A site of O, which in the perfect crystal has 2 neighbours at a mean 1.62 Å, is empty, with 2 Si at 1.33 to 1.41 Å from its middle. The host's other largest moves are Si by 0.34 Å. The largest moments, in μB, are 0.61 on C.", "nearest_atoms_Å": ["C 1.14 0.46 -0.25", "Si 0.12 -0.85 0.55", "Si -2.47 -0.82 0.52", "Si 1.71 2.00 0.54", "Si 1.70 0.29 -1.97"]}, "Bader_charges_and_volumes_in_HSE06": "C -2.25 e and 20.0 Å³", "elastic_dipole_eV": {"HSE06": [-14.8, -1.2, 2.7, 1.2, -0.8, 1.3], "DD-r²SCAN": [-15.3, -1.2, 3.0, 1.2, -0.8, 1.4], "r²SCAN": [-14.3, -1.0, 3.2, 1.2, -0.8, 1.2]}, "relaxation_volume_Å3": {"HSE06": -3.8, "DD-r²SCAN": -3.8, "r²SCAN": -3.8}, "slopes_of_the_formation_energy": {"meV_per_%_of_biaxial_strain": {"(0 0 1)": {"HSE06": 168, "DD-r²SCAN": 174, "r²SCAN": 161}}, "meV_per_%_of_strain_under_uniaxial_stress": {"[1 0 0]": {"HSE06": 148, "DD-r²SCAN": 153, "r²SCAN": 144}}}}, {"charge": -1, "net_spin_μB": 0, "structure_in_HSE06": {"point_group_within_0.1_Å": "1", "in_words": "One C has 3 Si at 1.75 to 1.76 Å, and lies 0.18 Å from a site of N, which in the perfect crystal has 3 neighbours at a mean 1.72 Å. A site of O, which in the perfect crystal has 2 neighbours at a mean 1.62 Å, is empty, with 2 Si at 1.35 to 1.38 Å from its middle.", "nearest_atoms_Å": ["C 1.16 0.45 -0.24", "Si -2.44 -0.81 0.51", "Si 0.17 -0.80 0.51", "Si 1.67 1.95 0.50", "Si 1.67 0.31 -1.91"]}, "Bader_charges_and_volumes_in_HSE06": "C -2.87 e and 22.4 Å³", "elastic_dipole_eV": {"HSE06": [-11.9, 0.9, 4.5, 1.3, -1.6, 2.3], "DD-r²SCAN": [-12.1, 1.3, 5.0, 1.3, -1.7, 2.4], "r²SCAN": [-11.1, 2.0, 5.4, 1.3, -1.6, 2.3]}, "relaxation_volume_Å3": {"HSE06": -1.3, "DD-r²SCAN": -1.0, "r²SCAN": -0.4}, "relaxation_volume_with_the_Fermi_level_at_the_conduction_band_Å3": {"HSE06": -10.6, "DD-r²SCAN": -11.1, "r²SCAN": -11.1}, "slopes_of_the_formation_energy": {"meV_per_%_of_biaxial_strain": {"(0 0 1)": {"HSE06": 123, "DD-r²SCAN": 122, "r²SCAN": 104}}, "meV_per_%_of_strain_under_uniaxial_stress": {"[1 0 0]": {"HSE06": 128, "DD-r²SCAN": 132, "r²SCAN": 123}}}}], "levels": [{"transition": "(+1/0)", "above_the_valence_band_eV": {"HSE06": 1.93, "DD-r²SCAN": 2.65, "r²SCAN": 1.19}, "growth_of_its_distance_from_the_valence_band_meV_per_GPa": {"HSE06": -85, "DD-r²SCAN": -83, "r²SCAN": -82}, "growth_of_its_distance_from_the_conduction_band_meV_per_GPa": {"HSE06": 142, "DD-r²SCAN": 146, "r²SCAN": 149}}, {"transition": "(0/-1)", "above_the_valence_band_eV": {"HSE06": 2.66, "DD-r²SCAN": 3.67, "r²SCAN": 2.06}, "growth_of_its_distance_from_the_valence_band_meV_per_GPa": {"HSE06": 16, "DD-r²SCAN": 17, "r²SCAN": 21}, "growth_of_its_distance_from_the_conduction_band_meV_per_GPa": {"HSE06": 42, "DD-r²SCAN": 46, "r²SCAN": 46}}], "agreement_of_the_methods": "Each of the defect's volumes and slopes has 3 methods. Of the 15 that aren't close to zero, they agree on every sign, and their range is a median 6% of the largest size. They agree on the order of the charges' volumes.", "series_in_HSE06": {"hydrostatic_pressure": {"volume_change_%": [-1.5, 0.0, 1.5], "pressure_GPa": [2.08, 0.0, -2.21], "band_gap_eV": [6.716, 6.587, 6.467], "charge_+1": {"change_in_formation_energy_meV": [119, 0, -143], "the_same_at_the_conduction_band_meV": [248, 0, -263], "mean_distance_from_C_to_its_3_nearest_Si_Å": [1.73, 1.735, 1.74], "mean_distance_from_an_empty_site_of_O_to_its_neighbours_Å": [2.148, 2.173, 2.198]}, "charge_0": {"change_in_formation_energy_meV": [-52, 0, 49], "mean_distance_from_C_to_its_3_nearest_Si_Å": [1.821, 1.827, 1.834], "mean_distance_from_an_empty_site_of_O_to_its_neighbours_Å": [1.366, 1.369, 1.377]}, "charge_-1": {"change_in_formation_energy_meV": [-13, 0, 19], "mean_distance_from_C_to_its_3_nearest_Si_Å": [1.749, 1.754, 1.759], "mean_distance_from_an_empty_site_of_O_to_its_neighbours_Å": [1.365, 1.369, 1.378]}, "(+1/0)_above_the_valence_band_eV": [1.755, 1.926, 2.118], "(0/-1)_above_the_valence_band_eV": [2.694, 2.655, 2.625]}, "biaxial_strain_on_(0 0 1)": {"strain_%": [-2.0, -1.0, 0.0, 1.0, 2.0], "stress_GPa": [-6.86, -3.59, 0.0, 3.87, 7.85], "volume_change_per_unit_strain": 1.71, "band_gap_eV": [6.892, 6.735, 6.587, 6.447, 6.306], "rise_of_the_valence_top_beyond_its_mean_slope_meV": [-27, -7, 0, -6, -22], "charge_+1": {"change_in_formation_energy_meV": [65, 66, 0, -137, -333], "the_same_at_the_conduction_band_meV": [370, 213, 0, -277, -615], "mean_distance_from_C_to_its_3_nearest_Si_Å": [1.73, 1.732, 1.735, 1.738, 1.743], "mean_distance_from_an_empty_site_of_O_to_its_neighbours_Å": [2.074, 2.121, 2.173, 2.226, 2.276]}, "charge_0": {"change_in_formation_energy_meV": [-352, -175, 0, 156, 281], "mean_distance_from_C_to_its_3_nearest_Si_Å": [1.815, 1.821, 1.827, 1.834, 1.84], "mean_distance_from_an_empty_site_of_O_to_its_neighbours_Å": [1.359, 1.359, 1.369, 1.39, 1.419]}, "charge_-1": {"change_in_formation_energy_meV": [-221, -119, 0, 118, 213], "mean_distance_from_C_to_its_3_nearest_Si_Å": [1.746, 1.75, 1.754, 1.759, 1.764], "mean_distance_from_an_empty_site_of_O_to_its_neighbours_Å": [1.356, 1.357, 1.369, 1.392, 1.425]}, "(+1/0)_above_the_valence_band_eV": [1.509, 1.686, 1.926, 2.22, 2.541], "(0/-1)_above_the_valence_band_eV": [2.786, 2.711, 2.655, 2.616, 2.587]}, "uniaxial_stress_along_[1 0 0]": {"strain_%": [-1.0, 0.0, 1.0], "stress_GPa": [-2.97, 0.0, 3.0], "volume_change_per_unit_strain": 0.53, "band_gap_eV": [6.659, 6.587, 6.501], "charge_+1": {"change_in_formation_energy_meV": [-65, 0, 41], "the_same_at_the_conduction_band_meV": [7, 0, -46], "mean_distance_from_C_to_its_3_nearest_Si_Å": [1.736, 1.735, 1.734], "mean_distance_from_an_empty_site_of_O_to_its_neighbours_Å": [2.135, 2.173, 2.21]}, "charge_0": {"change_in_formation_energy_meV": [-154, 0, 141], "mean_distance_from_C_to_its_3_nearest_Si_Å": [1.825, 1.827, 1.829], "mean_distance_from_an_empty_site_of_O_to_its_neighbours_Å": [1.357, 1.369, 1.384]}, "charge_-1": {"change_in_formation_energy_meV": [-135, 0, 120], "mean_distance_from_C_to_its_3_nearest_Si_Å": [1.753, 1.754, 1.755], "mean_distance_from_an_empty_site_of_O_to_its_neighbours_Å": [1.354, 1.369, 1.388]}, "(+1/0)_above_the_valence_band_eV": [1.838, 1.926, 2.027], "(0/-1)_above_the_valence_band_eV": [2.674, 2.655, 2.634]}}, "run_times": ["HSE06 relaxation and search for lower states of the perfect supercell, in the DFT code (160 atoms): 24 s on one H200.", "HSE06 relaxation and search for lower states, in the DFT code, 3 runs (159 atoms): 25 to 34 s each on one H100.", "HSE06 relaxations and searches for lower states under strain of the perfect supercell, in the DFT code, 3 runs (160 atoms): 44 to 80 s each on one H200.", "HSE06 relaxations and searches for lower states under strain, in the DFT code, 3 runs (159 atoms): 148 to 191 s each on one H100.", "DD-r²SCAN relaxation and search for lower states of the perfect supercell, in the DFT code (160 atoms): 47 s on one H200.", "DD-r²SCAN relaxation and search for lower states, in the DFT code, 3 runs (159 atoms): 32 to 35 s each on one H100.", "r²SCAN relaxation and search for lower states of the perfect supercell, in the DFT code (160 atoms): 101 s on 8 vCPUs (AMD EPYC).", "r²SCAN relaxation and search for lower states, in the DFT code, 3 runs (159 atoms): 119 to 168 s each on 8 vCPUs (AMD EPYC 9755)."]}